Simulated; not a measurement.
{"what": "One H atom of 25 eV hits a monolayer of WS₂, along the normal, as an ion from a plasma would", "aimed_at": "a point 0.1 Å from the highest W atom", "series": "Other records change one of the energy, the projectile, the angle, the aim and the surface.", "method": "Born–Oppenheimer dynamics on r²SCAN forces from plane-wave PAW DFT in VASP, at a cutoff of 400 eV, with the PAW files S_GW, W_sv_GW and H_GW, the Γ point, Gaussian smearing of 0.08 eV and no dipole correction. Our script moved the atoms by velocity Verlet, with a varying time step. The slab was relaxed in r²SCAN, to forces of 0.01 eV/Å, and starts at rest, with no thermal or zero-point motion. The H arrives as a neutral atom with 25 eV far from the surface, and stands for an ion that has been neutralised on its way in. It starts spin-polarised, and the total spin is free to change. Atoms over 7.1 Å to the side of the first contact have a weak friction, which takes up what would have spread sideways, unless the projectile has touched them or they're off their sites. Spin-polarised states are tried as atoms come loose. They're also tried every 70 steps while a bond is broken. If a trial's state is lower, and the atom or group that gains the moment is loose, that gets the difference back as motion, having been pulled back by too high a state. Otherwise the difference is lost. Whatever comes clear of the slab is taken out of the cell, and its energy is corrected for the rest of its way by calculating it and the slab apart. The run ends 60 fs after the last atom had 1 eV or was on its way out, or at a limit of time or steps. It goes on for up to 510 fs after the hardest collision while a halogen, or a projectile heavier than He, is driven in and most of the energy is potential, since it may then rebound. If a bond has changed, or the slab has gained or lost an atom, it's then relaxed with its back held, which is a sudden quench.", "surface": "The sheet has the bulk crystal's lattice, and hangs free. For this impact it was repeated sideways, to 2.25 times the area. The cell is W₃₆S₇₂, over 313 Å², and 3.1 Å thick.", "known_errors": "This is one trajectory, and no yield or mean. The first collision changes smoothly with the aim and the energy, but what leaves and what damage stays can change wholly with a shift of a few tenths of an Å, as a real surface's vibrations would bring. The surface is undamaged, where one under a plasma is soon disordered. The electrons stay in their ground state, so an ion's neutralisation energy and any heating of the electrons are left out. Along the part of its path that lies no more than 1 Å outside the slab, Lindhard and Scharff's formula puts the projectile's loss to them at 1.1 eV (4% of its energy), which is only a rough guide for so slow an atom, and ignores the slab's gap, which should lessen it. The usual cells' sizes and frictions were tested with the learned potential NEP89 and a ZBL repulsion, on 780 impacts of Ar at 25 to 75 eV on 13 surfaces, against cells of about 800 to 1,500 atoms, which for the amorphous ones were wider but no deeper. The projectile's fate was the same in 97%, and the energy that it kept differed by a mean 0.4% of the impact's. Where either cell lost an atom off its top, both lost as many in about 70%. The counts of broken bonds differed by 28% of their mean. The sheet has no substrate, which would stiffen it, and could catch or send back what passes through. This sort of impact hasn't been checked against measurements.", "depths": "Depths count down from the host's top, which is the highest atom of its own elements in the slab at rest, outside any loose molecule, and are negative above that. Bonds are judged by distance.", "first_atoms_near_the_line_of_flight_in_r²SCAN": [{"atom": "S", "depth_Å": 0.0, "off_the_line_by_Å": 1.77, "bonded_to": "3 W", "its_shortest_bond_Å": 2.41, "Bader_charge_e": -0.7}, {"atom": "S", "depth_Å": 0.0, "off_the_line_by_Å": 1.8, "bonded_to": "3 W", "its_shortest_bond_Å": 2.41, "Bader_charge_e": -0.7}, {"atom": "S", "depth_Å": 0.0, "off_the_line_by_Å": 1.93, "bonded_to": "3 W", "its_shortest_bond_Å": 2.41, "Bader_charge_e": -0.7}, {"atom": "W", "depth_Å": 1.56, "off_the_line_by_Å": 0.1, "bonded_to": "6 S", "its_shortest_bond_Å": 2.41, "Bader_charge_e": 1.41}], "the_hardest_collision": {"about": "The step with the greatest force on the projectile, before anything had left. Its potential energy counts from the slab at rest and the projectile far away, and is a single point in each method on r²SCAN's structures.", "fs": 5.0, "depth_Å": 0.75, "nearest_atom": "W", "distance_Å": 0.83, "r²SCAN_force_eV_per_Å": 114.4, "the_projectile's_kinetic_energy_eV": 0.72, "potential_energy_eV": {"r²SCAN": 24.43, "r²SCAN+rVV10": 24.41, "PBEsol": 24.35, "RPBE": 24.85}, "the_methods'_spread": "0.50 eV, which is 2% of the impact's energy"}, "starting_structure": {"about": "36 atoms at and beneath the first contact, relaxed in r²SCAN. All places are in Cartesian Å, with x and y from the aim, and z from the host's top. The line of flight crosses x = y = 0 at z = -1.56.", "cell": [[-9.512, 16.475, 0.0], [-9.512, -16.475, 0.0], [0.0, 0.0, 17.1]], "r²SCAN_gap_on_these_k-points_eV": 2.03, "atoms": ["S 1.49 -0.95 0.00", "S -0.09 1.80 0.00", "S -1.68 -0.95 0.00", "S 3.08 1.80 0.00", "S -0.09 -3.69 0.00", "S -3.26 1.80 0.00", "S 4.66 -0.95 0.00", "S 1.49 4.54 0.00", "S 3.08 -3.69 0.00", "S -1.68 4.54 0.00", "S -3.26 -3.69 0.00", "S -4.85 -0.95 0.00", "W -0.09 -0.03 -1.56", "W 3.08 -0.03 -1.56", "W 1.49 2.71 -1.56", "W 1.49 -2.78 -1.56", "W -1.68 2.71 -1.56", "W -1.68 -2.78 -1.56", "W -3.26 -0.03 -1.56", "W 4.66 2.71 -1.56", "W 4.66 -2.78 -1.56", "W -0.09 5.46 -1.56", "W -0.09 -5.53 -1.56", "W -4.85 2.71 -1.56", "S 1.49 -0.95 -3.13", "S -0.09 1.80 -3.13", "S -1.68 -0.95 -3.13", "S 3.08 1.80 -3.13", "S -0.09 -3.70 -3.13", "S -3.26 1.80 -3.13", "S 4.66 -0.95 -3.13", "S 1.49 4.54 -3.13", "S 3.08 -3.70 -3.13", "S -1.68 4.54 -3.13", "S -3.26 -3.70 -3.13", "S -4.85 -0.95 -3.13"]}, "run_times": ["r²SCAN relaxation in VASP (108 atoms): 1,420 s on 32 vCPUs (Intel Xeon).", "single points of a free atom or molecule in VASP, in several spin states (r²SCAN) (1 atoms): 30 s on 16 vCPUs (AMD EPYC).", "a leg of a r²SCAN trajectory in VASP, 3 runs (109 atoms): 5,481 to 7,446 s each on 32 vCPUs (AMD EPYC).", "single points in VASP (r²SCAN, r²SCAN+rVV10, PBEsol, RPBE), 2 runs (108 to 109 atoms): 535 to 589 s each on 32 vCPUs (AMD EPYC, Intel Xeon).", "single points of a free atom or molecule in VASP, in several spin states (r²SCAN, r²SCAN+rVV10, PBEsol, RPBE) (1 atoms): 65 s on 16 vCPUs (AMD EPYC).", "r²SCAN single point in VASP, with Bader's charges by critic2 (108 atoms): 315 s on 32 vCPUs (AMD EPYC)."]}